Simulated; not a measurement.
{"title": "Electromigration barriers: the Si interstitial in TiSi", "crystal": {"formula": "TiSi", "structure": "FeB type", "space group": "Pnma (62)", "r²SCAN conventional cell's edges in Å, and its angles": [6.506, 3.631, 4.99, 90.0, 90.0, 90.0]}, "method": "Plane-wave PAW DFT in our DFT code, in a periodic cell of 96 sites, at the perfect crystal's lattice at 0 K, with no spin–orbit coupling or zero-point energy. The learned potential PET-MAD proposed the starting structures, and gives none of the values. Structures and vibrations are r²SCAN's, without spin, with 0.25 eV of Gaussian smearing and k-points about 0.21 Å⁻¹ apart. Energies are single points on an interpolated mesh that is three times as fine, extrapolated from 0.15 eV of smearing to none, each with a search for lower electronic and magnetic states at 0.31 Å⁻¹. PBEsol and RPBE take those structures, scaled to their own volumes of the crystal. The smooth cutoff's middle is 360 eV in r²SCAN and 360 eV in the others. Each energy is corrected to zero pressure, by r²SCAN's stress and bulk modulus.", "lab_check": "This method missed its lab check. The main method differed from the measured values of 12 energies of vacancies' formation and migration by 12% on average; 5 elements' activation energies of self-diffusion by 3% on average; 5 elements' diffusion coefficients at high temperatures by a factor of 6.9 on average (all too low); 7 tracers' activation energies in compounds by 27% on average (5 too high); and 4 tracers' diffusion coefficients in compounds by a factor of 110 on average (all too low). Those are in Al, Co, Cu, Mo, MoSi2, Ni2Si, Ni3Al, NiAl, TiAl and W, and we found no firm value for Ru, Rh or Ir. Only the compounds' tracers were outside our limits. Compounds were taken as exactly stoichiometric, though a slight excess of one element can move their energies by more than these misses.", "our_tests": "In r²SCAN, in five or six crystals of high symmetry, cells of over twice the size moved 24 single defects' formation energies by 2% on average (0.13 eV at most), and 10 vacancies' barriers by 2% (0.08 eV). One of those cells' 9 searches for an interstitial missed its lowest form, by 0.2 eV. Denser k-points moved such energies by under 1% on average, and prefactors by up to threefold. A second search, on another potential, repeated 20 of 20 defects' barriers, and VASP's single points differed on 13 by under 1% on average (0.04 eV at most). A search can still miss a lower form or route. ", "about": "As this defect travels it carries 1 Si atom with it. A migration barrier is the highest saddle of the lowest route found on which the defect advances without end, over the lowest form that has the same atoms, which needn't lie on that route. How much it carries depends on its number too, so the activation energy adds its formation energy, with atoms taken from or given to the bulk. That is an effective energy at 300 °C, with the chemical potentials that the bulk's single defects set at the exact composition. Rates are from classical harmonic transition-state theory, with the forms in equilibrium with each other, and are poor for barriers under about 0.15 eV. All methods use r²SCAN's vibrations of all the free atoms, in which any mode under 1.0 THz counts as that, but for a saddle's unstable one. Diffusion is that of a walk on the listed hops. A hop with no prefactor of its own takes that of r²SCAN's limiting one, and a form with no vibrations of its own takes the entropy of r²SCAN's lowest. The walk's count of parallel paths can be threefold off. The temperatures stand for a working chip, an accelerated test and the hottest step in making its wiring, at zero pressure. The current's force isn't calculated here. Lengths are in Å, volumes in Å³, charges in e and moments in μB. Bader charges are rough, and are left out where the program found their basins unstable.", "search": {"about": "The potential tried the extra atom's hops, alone and in exchange with a neighbour. The defect could have at most two further misplaced atoms or empty sites, within about 5 Å. It sought no saddle over 7 eV. r²SCAN screened the likely hops by single points, and refined the lowest routes by climbing-image elastic bands.", "on the potential": {"forms": 1, "elastic bands": 34}, "in r²SCAN": {"single points": 4, "relaxations": 1, "elastic bands": 2}}, "effective formation energy of its lowest form, eV": {"r²SCAN": 4.38, "PBEsol": 4.16, "RPBE": 4.02, "spread": "0.35 eV, or 8% of their mean size"}, "supercell": [[6.5063, 0.0, 9.9791], [6.5063, 0.0, -9.9791], [6.5063, 10.8941, 0.0]], "perfect crystal, in r²SCAN": {"Si": {"mean Bader charge": -1.25, "mean Bader volume": 18.8}, "Ti": {"mean Bader charge": 1.25, "mean Bader volume": 10.6}}, "forms, with energies over each method's lowest": [{"form": 1, "energy, eV": {"r²SCAN": 0.0, "PBEsol": 0.0, "RPBE": 0.0}, "in r²SCAN": {"parts": [{"part": "Si interstitial", "neighbours": {"Ti": "2 at 2.32, 2 at 2.34", "Si": "1 at 2.37, 1 at 2.38, 2 at 2.42"}, "Bader charge": -1.0, "Bader volume": 14.7}], "structure": {"elements, in order": "Si49Ti48", "positions": [[3.4829, 0.9078, 4.3817], [2.8946, 2.775, 0.7176], [6.2084, 2.7209, 1.7852], [6.7861, 0.9079, -6.7568], [10.136, 0.9079, -0.7213], [9.4586, 2.7429, -4.233], [6.2232, 2.7239, 6.7542], [6.8028, 0.9079, -1.7793], [10.0485, 0.9078, 4.2688], [9.5652, 2.7704, 0.7169], [12.7307, 2.7325, 1.7814], [6.7898, 0.9079, 3.2352], [3.4955, 0.9076, -0.7213], [9.4843, 2.7235, 5.7078], [6.2206, 2.743, -3.2133], [6.8064, 0.9078, 8.1986], [10.0677, 4.5529, -0.7348], [9.4746, 6.3544, -4.2756], [12.7294, 6.3459, -3.2341], [6.8465, 4.5768, -1.804], [10.0454, 4.5386, 4.2638], [9.4572, 6.3352, 0.7339], [12.7241, 6.3809, 1.7761], [6.7904, 4.5379, 3.2279], [3.4524, 4.6056, -0.7231], [9.4746, 6.3555, 5.7035], [6.2231, 6.3638, -3.2341], [13.3062, 4.5471, -1.7877], [10.0402, 8.1717, 4.2666], [9.4009, 9.9348, 0.7177], [12.7148, 9.989, 1.7852], [13.2893, 8.1565, -6.7663], [10.0403, 4.5381, -5.7124], [15.9635, 6.3746, 0.7339], [6.2178, 6.329, 1.7762], [13.2893, 4.5533, 3.2127], [16.574, 8.1569, -0.7348], [15.9649, 9.9669, -4.233], [12.7294, 9.9859, 6.7542], [13.3527, 8.1329, -1.8041], [10.0454, 8.1711, -5.7154], [16.0715, 9.9394, 0.7169], [12.7307, 9.9775, -8.1976], [13.2967, 8.1719, 3.2279], [9.9586, 8.1042, -0.723], [9.4843, 9.9862, -4.2713], [12.727, 9.9668, -3.2133], [6.7998, 8.1626, -1.7877], [5.6523, 0.9078, 0.2889], [4.1201, 0.9082, 2.0275], [8.5907, 2.732, -6.8196], [5.3419, 2.7068, 4.3383], [1.132, 0.9079, 0.6346], [10.9127, 0.9079, -3.1285], [8.6455, 2.7127, -1.8329], [11.9085, 2.7447, -0.6425], [7.6361, 0.9079, -4.3359], [10.9201, 0.9079, 1.8619], [8.6151, 2.717, 3.1098], [5.3623, 2.7268, -5.6278], [7.9429, 0.9077, 0.6487], [4.4075, 0.9078, -3.1281], [8.6188, 2.7306, 8.1169], [5.2984, 2.9988, -0.6958], [7.6598, 0.9078, 5.6339], [10.9128, 4.5463, -3.1408], [8.6197, 6.3396, -1.8746], [11.8694, 6.3647, -0.6457], [7.6485, 4.5499, -4.3641], [10.9206, 4.5701, 1.8601], [8.6089, 6.3512, 3.1389], [11.8607, 6.3602, 4.3452], [7.6656, 4.5314, 0.6357], [10.9047, 4.5534, 6.8514], [15.126, 6.3702, -1.8747], [5.3631, 6.345, -0.6457], [7.6573, 4.5358, 5.628], [10.8802, 8.1688, 1.8519], [8.5906, 9.9777, 3.1595], [11.8482, 10.003, 4.3382], [7.6161, 8.1347, 0.6389], [4.3739, 4.5412, 1.8519], [8.609, 6.3586, -6.8403], [11.8607, 6.3496, -5.6339], [14.1224, 4.5752, 0.6389], [10.9128, 8.1635, 6.8382], [15.1517, 9.9973, -1.8328], [18.4147, 9.965, -0.6425], [14.1547, 8.1599, -4.3642], [10.9207, 8.1397, -8.119], [15.1213, 9.9927, 3.1097], [11.8685, 9.983, -5.6278], [14.1718, 8.1785, 0.6357], [10.9047, 8.1564, -3.1276], [8.6187, 9.9788, -1.8622], [11.8046, 9.711, -0.6959], [14.1635, 8.174, 5.628]]}}}], "hops, with energies likewise": [{"hop": 1, "from form": 1, "to form": 1, "moves": ["Si goes 2.34 Å along about ⟨102⟩, from Si's site to off the sites", "Si goes 2.33 Å along about ⟨201⟩, from off the sites to Si's site"], "saddle, eV": {"r²SCAN": 0.73, "PBEsol": 0.68, "RPBE": 0.62}, "r²SCAN Vineyard prefactor from form 1, THz": 4.4}, {"hop": 2, "from form": 1, "to form": 1, "moves": ["Si goes 2.56 Å"], "saddle, eV": {"r²SCAN": 1.57, "PBEsol": 1.61, "RPBE": 1.47}, "r²SCAN Vineyard prefactor from form 1, THz": 15.0}], "directions": {"along a": {"the hops in one period of r²SCAN's route, each in some orientation and sense": [1, 1], "limiting hop": {"r²SCAN": 1, "PBEsol": 1, "RPBE": 1}, "migration barrier, eV": {"r²SCAN": 0.73, "PBEsol": 0.68, "RPBE": 0.62, "spread": "0.11 eV, or 16% of their mean size"}, "activation energy, with its formation, eV": {"r²SCAN": 5.11, "PBEsol": 4.84, "RPBE": 4.65, "spread": "0.46 eV, or 9% of their mean size"}, "r²SCAN migration volume": 3.0, "rates": {"r²SCAN unstable mode, i THz": 2.0, "r²SCAN Vineyard prefactor from form 1, in the fixed cell, THz": 4.4, "prefactor with thermal expansion, as used, THz": 11.0, "log10 of the passages over one such saddle each way, per second, over the number of defects in the lowest form": {"100 °C": {"r²SCAN": 3.2, "PBEsol": 3.9, "RPBE": 4.6, "spread": 1.4}, "300 °C": {"r²SCAN": 6.6, "PBEsol": 7.1, "RPBE": 7.6, "spread": 1.0}, "400 °C": {"r²SCAN": 7.6, "PBEsol": 8.0, "RPBE": 8.4, "spread": 0.8}}}, "log10 of the defect's own diffusion coefficient at 300 °C, in cm²/s": {"r²SCAN": -8.3, "PBEsol": -7.9, "RPBE": -7.4}, "limiting saddle, in r²SCAN": {"moving atoms": [{"element": "Si", "off the straight line": 0.45, "neighbours": {"Ti": "2 at 2.27, 1 at 2.45, 1 at 2.60", "Si": "1 at 2.30, 1 at 2.34"}, "Bader charge": -0.97, "Bader volume": 16.5}, {"element": "Si", "off the straight line": 0.29, "neighbours": {"Si": "1 at 2.34, 1 at 2.48, 2 at 2.65", "Ti": "2 at 2.34, 1 at 2.47, 1 at 2.56"}, "Bader charge": -0.73, "Bader volume": 15.9}], "structure": {"elements, in order": "Si49Ti48", "positions": [[3.5283, 0.9078, 4.2822], [3.0244, 2.7003, 0.6343], [6.2411, 2.7373, 1.8237], [6.8186, 0.9078, -6.7678], [10.0332, 0.9078, -0.7159], [9.453, 2.724, -4.2696], [6.1905, 2.7557, 6.7652], [6.7548, 0.9078, -1.7243], [10.0564, 0.9079, 4.2943], [9.4604, 2.7187, 0.7325], [12.7441, 2.7177, 1.7629], [6.8164, 0.9078, 3.2702], [2.4945, 0.9079, -1.6374], [9.5103, 2.7545, 5.7101], [6.2398, 2.7681, -3.193], [6.7084, 0.9079, 8.208], [10.0322, 4.5398, -0.7147], [9.4732, 6.3591, -4.2816], [12.7113, 6.3475, -3.263], [6.8804, 4.6225, -1.8278], [10.0596, 4.5442, 4.2567], [9.4749, 6.3339, 0.7503], [12.7322, 6.3504, 1.7796], [6.8017, 4.5488, 3.2348], [3.5622, 4.6098, -0.6769], [9.4732, 6.3507, 5.6975], [6.205, 6.3623, -3.2629], [13.1813, 4.6111, -1.7673], [10.0426, 8.1716, 4.2683], [9.5307, 10.0095, 0.6343], [12.7474, 9.9725, 1.8238], [13.3086, 8.1779, -6.7753], [10.0426, 4.5382, -5.7107], [15.9812, 6.3759, 0.7503], [6.2259, 6.3594, 1.7796], [13.3086, 4.5319, 3.2037], [16.5385, 8.17, -0.7147], [15.9593, 9.9857, -4.2696], [12.6968, 9.9541, 6.7652], [13.3866, 8.0873, -1.8278], [10.0596, 8.1656, -5.7224], [15.9667, 9.9911, 0.7325], [12.7441, 9.9922, -8.2162], [13.308, 8.161, 3.2348], [10.0685, 8.1, -0.6769], [9.5103, 9.9553, -4.2689], [12.7461, 9.9416, -3.193], [6.6751, 8.0987, -1.7673], [4.5663, 0.9078, -0.5567], [4.4207, 0.9079, 1.9069], [8.6438, 2.7268, -6.8838], [5.3559, 2.729, 4.3636], [1.1637, 0.9079, 0.5966], [10.8925, 0.9078, -3.1334], [8.6052, 2.7215, -1.8432], [11.8461, 2.7389, -0.6333], [7.6188, 0.9078, -4.3257], [10.9044, 0.9078, 1.8655], [8.6274, 2.7283, 3.1549], [5.3825, 2.7249, -5.6251], [7.6163, 0.9078, 0.6554], [4.4463, 0.9079, -3.1176], [8.5463, 3.1189, 8.0649], [5.5071, 3.0473, -0.5891], [7.6931, 0.9079, 5.7181], [10.8695, 4.5525, -3.1381], [8.6329, 6.3807, -1.8614], [11.8664, 6.3637, -0.6281], [7.6561, 4.553, -4.3762], [10.9124, 4.5268, 1.8549], [8.6151, 6.3596, 3.1427], [11.8617, 6.351, 4.3293], [7.6591, 4.5582, 0.6422], [10.9215, 4.5765, 6.8593], [15.1392, 6.3291, -1.8614], [5.3601, 6.3461, -0.6281], [7.643, 4.5442, 5.6279], [10.9027, 8.1646, 1.8741], [8.6438, 9.983, 3.0952], [11.8622, 9.9807, 4.3637], [7.6624, 8.1585, 0.6297], [4.3963, 4.5452, 1.8741], [8.6152, 6.3502, -6.8364], [11.8617, 6.3588, -5.6498], [14.1686, 4.5513, 0.6296], [10.8695, 8.1573, 6.841], [15.1115, 9.9883, -1.8432], [18.3524, 9.9709, -0.6333], [14.1624, 8.1568, -4.3763], [10.9124, 8.1829, -8.1241], [15.1336, 9.9815, 3.1549], [11.8888, 9.9849, -5.6251], [14.1654, 8.1516, 0.6421], [10.9215, 8.1333, -3.1197], [8.5463, 9.591, -1.9141], [12.0134, 9.6624, -0.589], [14.1493, 8.1657, 5.6279]]}}}, "along b": {"the hops in one period of r²SCAN's route, each in some orientation and sense": [2, 2], "limiting hop": {"r²SCAN": 2, "PBEsol": 2, "RPBE": 2}, "migration barrier, eV": {"r²SCAN": 1.57, "PBEsol": 1.61, "RPBE": 1.47, "spread": "0.15 eV, or 9% of their mean size"}, "activation energy, with its formation, eV": {"r²SCAN": 5.94, "PBEsol": 5.78, "RPBE": 5.49, "spread": "0.45 eV, or 8% of their mean size"}, "r²SCAN migration volume": 5.2, "rates": {"r²SCAN unstable mode, i THz": 3.9, "r²SCAN Vineyard prefactor from form 1, in the fixed cell, THz": 15.0, "prefactor with thermal expansion, as used, THz": 79.0, "log10 of the passages over one such saddle each way, per second, over the number of defects in the lowest form": {"100 °C": {"r²SCAN": -7.3, "PBEsol": -7.9, "RPBE": -5.9, "spread": 2.0}, "300 °C": {"r²SCAN": 0.1, "PBEsol": -0.3, "RPBE": 1.0, "spread": 1.3}, "400 °C": {"r²SCAN": 2.2, "PBEsol": 1.8, "RPBE": 2.9, "spread": 1.1}}}, "log10 of the defect's own diffusion coefficient at 300 °C, in cm²/s": {"r²SCAN": -15.4, "PBEsol": -15.8, "RPBE": -14.5}, "limiting saddle, in r²SCAN": {"moving atoms": [{"element": "Si", "off the straight line": 0.0, "neighbours": {"Ti": "2 at 2.19", "Si": "2 at 2.24"}, "Bader charge": -0.75, "Bader volume": 16.2}], "structure": {"elements, in order": "Si49Ti48", "positions": [[3.5569, 0.9004, 4.2505], [2.9782, 2.7086, 0.7177], [6.2239, 2.7405, 1.8264], [6.8018, 0.9085, -6.7914], [10.0844, 0.9415, -0.6784], [9.4652, 2.7187, -4.2627], [6.226, 2.7342, 6.7756], [6.7491, 0.9273, -2.0289], [10.0448, 0.9194, 4.2684], [9.6622, 2.8454, 0.738], [12.7575, 2.7506, 1.7647], [6.8227, 0.9547, 3.3656], [3.4499, 0.9025, -0.7715], [9.483, 2.7385, 5.7153], [6.1877, 2.7688, -3.2807], [6.7851, 0.917, 8.22], [10.0699, 4.5707, -0.7505], [9.4527, 6.3308, -4.2822], [12.7294, 6.344, -3.2413], [6.7564, 4.5013, -1.7521], [10.0661, 4.5633, 4.2822], [9.449, 6.3234, 0.7505], [12.7624, 6.3928, 1.7521], [6.7894, 4.5501, 3.2412], [3.5524, 4.525, -0.7095], [9.4814, 6.3637, 5.7155], [6.1972, 6.3418, -3.2069], [13.3026, 4.5644, -1.771], [10.0536, 8.1754, 4.2628], [9.4344, 9.9526, 0.6784], [12.7696, 9.9667, 2.0291], [13.2928, 8.1599, -6.7756], [10.0374, 4.5304, -5.7155], [15.9664, 6.3691, 0.7095], [6.2162, 6.3297, 1.771], [13.3216, 4.5522, 3.2069], [16.5406, 8.1855, -0.7177], [15.9619, 9.9936, -4.2504], [12.717, 9.9856, 6.7914], [13.2949, 8.1536, -1.8265], [10.0358, 8.1556, -5.7153], [16.0689, 9.9916, 0.7715], [12.7337, 9.9771, -8.22], [13.3312, 8.1253, 3.2808], [9.8566, 8.0487, -0.738], [9.474, 9.9747, -4.2684], [12.6962, 9.9394, -3.3657], [6.7613, 8.1434, -1.7647], [6.506, 0.0, 0.0001], [4.4497, 0.8629, 1.7914], [8.6272, 2.7141, -6.8505], [5.3493, 2.7457, 4.3826], [1.1412, 0.9107, 0.636], [10.9007, 0.9198, -3.1209], [8.6216, 2.7295, -1.8321], [11.913, 2.7533, -0.6452], [7.6467, 0.9179, -4.4068], [10.9725, 0.9342, 1.8751], [8.6588, 2.7823, 3.1678], [5.3615, 2.7355, -5.67], [8.0419, 1.1309, 1.0849], [4.3804, 0.9104, -3.1792], [8.6061, 2.7505, 8.1203], [5.3793, 2.6291, -0.6338], [7.6799, 0.9133, 5.7066], [10.9053, 4.5378, -3.1501], [8.556, 6.2807, -1.8787], [11.8484, 6.3947, -0.6541], [7.6442, 4.5392, -4.3528], [10.9629, 4.6133, 1.8787], [8.6135, 6.3563, 3.15], [11.8747, 6.3548, 4.3528], [7.6704, 4.4994, 0.6541], [10.8878, 4.5508, 6.8545], [15.1253, 6.359, -1.8589], [5.3468, 6.3424, -0.634], [7.664, 4.5467, 5.6405], [10.8971, 8.1645, 1.8321], [8.6181, 9.9744, 3.1208], [11.8722, 9.9763, 4.4069], [7.6058, 8.1408, 0.6452], [4.3934, 4.535, 1.8589], [8.6311, 6.3433, -6.8545], [11.8548, 6.3473, -5.6405], [14.1719, 4.5516, 0.634], [10.8916, 8.18, 6.8505], [15.069, 10.0312, -1.7913], [18.3776, 9.9834, -0.636], [14.1696, 8.1484, -4.3826], [10.9127, 8.1436, -8.1203], [15.1384, 9.9837, 3.1792], [11.8389, 9.9808, -5.7066], [14.1395, 8.2652, 0.6338], [10.86, 8.1119, -3.1678], [8.5463, 9.9599, -1.8751], [11.4768, 9.7633, -1.0852], [14.1573, 8.1586, 5.67]]}}}, "along c": {"the hops in one period of r²SCAN's route, each in some orientation and sense": [2, 1, 2, 1], "limiting hop": {"r²SCAN": 2, "PBEsol": 2, "RPBE": 2}, "energies and rates": "the same as along b", "log10 of the defect's own diffusion coefficient at 300 °C, in cm²/s": {"r²SCAN": -15.1, "PBEsol": -15.5, "RPBE": -14.2}}}, "for reference, copper's vacancy, calculated alike": {"migration barrier, eV": {"r²SCAN": 0.81, "PBEsol": 0.82, "RPBE": 0.69}, "activation energy, with its formation, eV": {"r²SCAN": 1.96, "PBEsol": 2.07, "RPBE": 1.68}}, "run_times": ["r²SCAN relaxation of the crystal, and its stresses in each functional, in our DFT code (8 atoms): 76 s on 16 vCPUs (AMD EPYC).", "r²SCAN relaxation in our DFT code (96 atoms): 12 s on 16 vCPUs (AMD EPYC).", "r²SCAN single point, with a search for lower electronic states, in our DFT code (96 atoms): 19 s on one H100.", "PBEsol single point, with a search for lower electronic states, in our DFT code, 4 runs (96 to 97 atoms): 15 to 19 s each on one H200.", "RPBE single point, with a search for lower electronic states, in our DFT code, 3 runs (96 to 97 atoms): 13 to 16 s each on one H200.", "r²SCAN vibrations in our DFT code, 3 runs (96 to 97 atoms): 20 to 348 s each on one H200.", "search for forms and paths on a learned potential (97 atoms): 636 s on 16 vCPUs (AMD EPYC).", "r²SCAN single points on proposed structures in our DFT code (97 atoms): 11 s on one H100.", "r²SCAN relaxation in our DFT code (97 atoms): 9 s on one H200.", "r²SCAN climbing-image elastic band in our DFT code, 2 runs (97 atoms): 31 to 32 s each on one H200.", "r²SCAN single point, with a search for lower electronic states, in our DFT code, 3 runs (97 atoms): 18 to 20 s each on one H200.", "RPBE single point, with a search for lower electronic states, in our DFT code (97 atoms): 17 s on one H100.", "r²SCAN vibrations in our DFT code, 2 runs (97 atoms): 383 s each on one H100."]}